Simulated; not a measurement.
{"material": "Fm-3m BaSe(100) on F-43m ZnPo(100)", "family": "junctions of semiconductors and insulators", "design": {"substrate": "ZnPo", "film": "BaSe", "fit": 1}, "method": "Our DFT code. r²SCAN+rVV10 with PAW at 480 eV and a dipole correction, on two stoichiometric slabs that meet at one interface, in vacuum. A metal's slab is about 12 Å thick, and another's about 18 to 22 Å, or less in the densest crystals. The learned potential PET-MAD, with D3, thins the strained film, relaxes each slab's far face, and searches the placings of a few stored endings. It moves a magnetic metal, and some other magnets, only as a whole, and those thin as a usual metal does. For up to three pairs of endings, DFT then relaxes up to 6 Å on each side of the interface, with the rest of the film rigid, and the same atoms of each slab alone. The values are those of the pair with the highest work of separation less the cost of its two cuts, which is the potential's less what the bare slabs gain in DFT. Band edges are the unstrained bulk crystals' in HSE06, plus spin–orbit shifts from r²SCAN in VASP where an element is as heavy as Cu (in a magnet, only with Se, Br, Te or I). They are lined up by the atoms' potentials in each slab's middle, and followed to the interface along any field there. Where a metal's carriers enter r²SCAN's own bands, they are read just behind the relaxed atoms. The crystals were relaxed once beforehand in VASP's r²SCAN+rVV10, and PET-MAD ranked their faces.", "check_against_measurements": {"summary": "The valence offsets were compared with published measurements on 103 pairs, whatever face was measured, and the conduction offsets on 40, many of them derived from measured gaps. They were 0.91 and 0.93 eV off (root mean square). Half of the valence offsets were within 0.38 eV, but 19 missed by over 1 eV, and the worst by 3.9 eV. Sorted afterwards, those with a face that is said to be made neutral by a partly filled plane, or with a warning of a field, did no better than predicting no change, and those with a gap of over 6 eV were about 1.2 eV off. The work and the dipole are unchecked. About a fifth of the library was added after this comparison: most of its magnets, ordered alloys and semimetals, every crystal of over 24 atoms, and those with Pr, Nd or a noble gas.", "properties": {"valence offset": {"bar": "missed, with a mean error in a change of 0.92 eV, against a bar of 0.35 and 1.76 for predicting no change", "least_change_taken_as_resolved": "0.95 eV"}, "conduction offset": {"bar": "missed, with a mean error in a change of 0.70 eV, against a bar of 0.35 and 1.42 for predicting no change", "least_change_taken_as_resolved": "0.95 eV"}}}, "known_limit": "Our DFT code often warns that a k-mesh, which is shifted off Γ, lacks the crystal's symmetry. For 107 bulk crystals with that warning, the HSE06 gaps were within 0.1 eV of VASP's. Its effect on the slabs is untested.", "no_result": "ZnPo has no gap in HSE06 with spin–orbit coupling.", "run_times": ["structure search with the learned potential PET-MAD and D3 (52 atoms): 137 s on 16 vCPUs (AMD EPYC).", "r²SCAN+rVV10 potentials and edges of a bulk crystal in our DFT code (2 atoms): 3 s on 16 vCPUs (AMD EPYC).", "HSE06 band edges of a bulk crystal in our DFT code (2 atoms): 11 s on 16 vCPUs (AMD EPYC).", "r²SCAN+rVV10 potentials and edges of a bulk crystal in our DFT code (2 atoms): 7 s on 16 vCPUs (Intel Xeon).", "HSE06 band edges of a bulk crystal in our DFT code (2 atoms): 6 s on 16 vCPUs (AMD EPYC)."]}